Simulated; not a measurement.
{"formula": "K2YNb6Cl18", "space_group": "R-3", "property": "a calculation that gave no result", "of": {"calculation": "a fit to the energies of spin orders", "settings": {"transition": "Curie"}}, "method": {"name": "a fit to the energies of spin orders, for the crystal as relaxed in r²SCAN", "program": "The DFT code for the ground state"}, "notes": ["The remaining notes are on the crystal's structure and ground state.", "r²SCAN can choose the wrong magnetic order, or give one to a crystal that really has none."], "caution": "The crystal's structure or ground state is in some doubt; see the notes after the results.", "structure": {"cell": {"a": 9.366, "c": 25.575}, "sites": [["K", "6c", 0, 0, 0.2794], ["Y", "3a", 0, 0, 0], ["Nb", "18f", 0.0413, 0.1992, 0.5444], ["Cl", "18f", 0.0324, 0.2475, 0.9405], ["Cl", "18f", 0.0477, 0.2302, 0.3898], ["Cl", "18f", 0.0525, 0.2444, 0.1676]], "relaxed_in": "r²SCAN", "starting_structure": "a guess, made by putting other elements into another crystal's structure, and relaxing or resizing it with learned potentials"}, "ground_state": {"method": "r²SCAN", "program": "dft", "energy_above_hull_meV_per_atom": 10, "magnetic_order": "ferromagnetic", "kind_of_order_is_decided_in_this_method": false}, "notes_on_the_results": {"notes": ["The calculation in r²SCAN gave no ordering temperature. The couplings were to be fitted to the energies of collinear orders. 13 runs were made, in cells of up to 54 atoms, of which 9 are left out, for moments that changed their sizes or directions. The k-meshes have 18 to 27 points. That leaves too few to fix the couplings, so there are no values. Spins that turn over or change size with their order don't follow a Heisenberg model.", "The remaining notes are on the crystal's structure and ground state.", "In r²SCAN, a gap as narrow as this crystal's is often half the real one, or less."]}, "run_times": {"this_calculation": ["r²SCAN single point, 13 runs (spin-polarised): from 10 s (27 atoms, 3×3×3 k-mesh) to 2.1 min (54 atoms, 18 k-points) on 16 vCPUs, summing to 12 min."]}}